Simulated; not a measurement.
{"formula": "CsRbSeF6", "space_group": "P3m1", "property": "effective masses", "method": {"name": "r²SCAN without spin–orbit coupling or phonons, as the bare bands' conductivity masses, averaged over each edge's carriers at 300 K", "program": "The DFT code and BoltzTraP2 26.3.1", "known_error": "We have no test on bands as narrow as its holes', whose masses depend strongly on the functional, and whose real carriers often hop as small polarons, while in our tests the electrons' masses of 12 semiconductors were 8% off HSE06's."}, "notes": ["A carrier's mass is the harmonic mean over directions.", "The distance to the next band is the least at one k-point, among the states within 0.1 eV of the edge.", "Values are capped at 50 mₑ. A heavier mass is only rough, and the interpolation's noise can make it far too light.", "The remaining notes are on the crystal's structure and ground state.", "The gap of a halide in r²SCAN is typically 25 to 35% too narrow, by our tests."], "values": {"electron_mass_mₑ": 2.0, "electron_masses_by_direction_mₑ": {"in the ab plane": 1.4, "along c": 8.9}, "electron_density_of_states_mass_mₑ": 2.5, "effective_density_of_conduction_states_at_300_K_per_cm3": 9.8e+19, "conduction_bottom_at": "Γ", "distance_to_the_next_conduction_band_eV": 0.56, "hole_mass_mₑ": 6.8, "hole_masses_by_direction_mₑ": {"in the ab plane": 4.6, "along c": "over 50"}, "hole_density_of_states_mass_mₑ": 17, "effective_density_of_valence_states_at_300_K_per_cm3": 1.7e+21, "valence_top_at": "K", "distance_to_the_next_valence_band_eV": 1.9}, "structure": {"cell": {"a": 6.218, "c": 4.773}, "sites": [["Cs", "1a", 0, 0, 0], ["Rb", "1b", "1/3", "2/3", 0.4115], ["Se", "1c", "2/3", "1/3", 0.7201], ["F", "3d", 0.4998, 0.5002, 0.9155], ["F", "3d", 0.8056, 0.1944, 0.4838]], "relaxed_in": "r²SCAN", "starting_structure": "a guess, made by putting other elements into another crystal's structure, and relaxing or resizing it with learned potentials"}, "ground_state": {"method": "r²SCAN", "program": "dft", "energy_above_hull_meV_per_atom": 4, "magnetic_order": "none"}, "notes_on_the_results": {"notes": ["Holes, whose edge lies at K: 4.56 mₑ in the ab plane and 640 along c, with a harmonic mean of 6.82. Their density-of-states mass, with all bands and valleys, is 16.7 mₑ. At the edge's own wavevector, the next band lies 2.13 eV lower. Among the states within 0.1 eV of the edge, that vertical distance falls to about 1.90 eV."]}, "run_times": {"this_property": ["r²SCAN single point with band energies (9 atoms, 80 k-points, bands at 53 k-points): 17 s on 4 vCPUs (Intel Xeon).", "r²SCAN single point with band energies, 3 runs (9 atoms, 80 k-points): from 7 s (bands at 269 k-points) to 16 s (bands at 320 k-points) on 16 vCPUs (Intel Xeon), summing to 36 s.", "BoltzTraP2, band interpolation and Boltzmann transport (9 atoms, 2 bands, 282 irreducible k-points): 3 s on 4 vCPUs (Intel Xeon).", "Together these used 11 vCPU-minutes."]}}